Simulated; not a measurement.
{"reaction": "Cu(hfac) + CH4 → CuH(hfac)(CH3)", "what": "Oxidative addition in the gas: the metal inserts into the C–H bond of CH4.", "abbreviations": {"hfac": "hexafluoroacetylacetonate, C5HO2F6"}, "about": "One reaction of two uncharged molecules in the gas. The first is a precursor for atomic layer or chemical vapour deposition, a fragment of one or the product of its earlier exchanges, and the other a co-reactant, etchant, by-product or radical that it may meet. Such reactions run where doses overlap, and are only analogues of those on a surface. The reaction was listed by rule, so the same pair may react faster in another way, and its molecules may never have been made. Each is taken as a monomer, though some, such as BH3 and many of Al's, dimerise. Formulas show which atoms are joined, and no multiple bonds.", "method": {"program": "PySCF 2.15.1, in Gaussian basis sets with density fitting. Elements beyond Kr have scalar-relativistic core potentials, and lighter ones no relativity.", "search": "The learned potential OrbMol-v2 searched each molecule's shapes, conformers and spins. It sought the path from random guesses with the bonds half made, and by drawing the free molecules together, and followed each saddle down on both sides. Isomers of one complex are taken to interconvert freely.", "structures": "The lowest few forms of each molecule and the lowest path's saddles were relaxed in ωB97X-D3(BJ), in def2-TZVP with def2-SVP on C and H. So were that path's intermediates, and the reactants' complex and the deepest one where the potential binds them by over 34 kJ/mol, in one whole spin. That functional also gave the harmonic vibrations (by finite differences), the dipoles, the Mayer bond orders and the Hirshfeld charges, whose free atoms are spherical, spin-restricted Hartree–Fock ones.", "energies": "Single points on those structures in def2-TZVPD, with no counterpoise correction. ωB97M-V is the main method, and each molecule has the spin that is lowest in it. Open shells are unrestricted, and so is a singlet saddle, pair's complex or molecule with a partly filled d shell, where ωB97X-D3(BJ) finds that lower. Those states were tested for stability only in that functional, from which the others start. The d⁰ molecules of Cr, Ru and Os were tested too, unless a doubt says otherwise, but are taken as open shells only where all four functionals prefer that by 8 kJ/mol or more, since exact exchange favours it. Other singlet molecules are restricted and untested. r²SCAN has no exact exchange, and usually puts barriers too low. Spin–orbit coupling is left out, but for the levels of free O, OH and halogen atoms, which are from separate first-order PBE0 runs in our DFT code.", "thermal_terms": "Ideal gases at 1 bar, of rigid rotors with unscaled harmonic vibrations, each in one conformer. The entropy of modes under about 100 cm⁻¹ is damped by Grimme's formula. All the methods share these terms."}, "known_errors": ["Against measurements on small molecules, ωB97M-V missed three of our five marks. Its reaction enthalpies are off by 7 kJ/mol on average (8%) in 27 cases with no transition metal, which passed, and by 20 (24%) in 14 with one, which missed. Its 16 rates of abstraction are off threefold on average, which passed. Its 12 other rates are off twentyfold, and their changes between like cases by 106%, which missed. The worst are its only two of transition metals: Ti(NMe2)4 with NH3 is ten million times too slow, for no known reason, and Fe(CO)4 with H2, which changes spin, 20,000 times too fast. Its 20 activation energies are off by 7 kJ/mol (42%), which missed. In that order CCSD(T), which lacks that Ti case, is off by 6%, 16%, elevenfold, eightfold and 21%. Four more cases have no calculated rate. Nearly all the rates are of silanes and germanes, and none is of Mo, W, Ru, Rh or Ir, nor of an exchange between centres, a silylation, an addition to an oxo or a transfer of O.", "In 47 random cases with a rate, most of them small, a separate search from other random starts gave one over ten times higher in 1 (2%), by 300,000 times, and over ten times lower in 2.", "DFT refines only the potential's lowest saddle for a stage, unless that fails. "], "caution": "Some of these results are doubtful; see the notes after them.", "molecules": {"Cu(hfac)": {"spin": "singlet", "charges_e": ["Cu +0.47"], "dipole_D": 3.05, "symmetry_number": 2}, "CH4": {"spin": "singlet", "reacting_bonds": ["C–H 1.10 Å, order 1.00"], "dipole_D": 0.0, "symmetry_number": 12}, "CuH(hfac)(CH3)": {"spin": "triplet", "reacting_bonds": ["Cu–C 2.49 Å, order 0.22", "Cu–H 1.50 Å, order 0.91"], "charges_e": ["Cu +0.53"], "dipole_D": 1.69, "symmetry_number": 1}}, "the_parted_bond_in_the_product": "C–H 3.21 Å, order 0.00", "reaction_enthalpy_at_298_K_kJ_mol": {"ωB97M-V": 275.2, "PW6B95-D3(BJ)": 271.5, "PBE0-D3(BJ)": 255.7, "r²SCAN-D4": 209.0, "range": "66.2 kJ/mol, 26% of their mean size", "signs": "agree"}, "of_which_zero_point_kJ_mol": -14.4, "reaction_entropy_at_298_K_J_mol_K": -95.2, "ωB97M-V_reaction_free_energy_at_1_bar_kJ_mol": {"100 °C": 311.3, "200 °C": 321.2, "300 °C": 330.7, "400 °C": 339.8}, "paths": [{"whole_spin": "singlet", "tries": 264, "path": "None was found, which doesn't show that the reaction is slow."}, {"whole_spin": "triplet", "tries": 160, "path": "The lowest found, which DFT didn't confirm whole, so it has no rate. A lower one may exist.", "stages": [{"no_way_in": "The potential has a fall into an intermediate with both the old and the new bonds, but in ωB97X-D3(BJ) that starts 233 kJ/mol above the free reactants in their lowest states, so it says nothing of their barrier."}, {"no_saddle_in_DFT": "The potential has one between an intermediate with both the old and the new bonds and the product. DFT converged no saddle from it.", "electronic_energy_of_the_potentials_saddle_over_the_free_reactants_kJ_mol": {"ωB97M-V": 440.1, "PW6B95-D3(BJ)": 343.3, "PBE0-D3(BJ)": 325.9, "r²SCAN-D4": 279.7, "range": "160.4 kJ/mol, 46% of their mean size", "signs": "agree"}}]}], "doubts": ["Some of these results are doubtful; see the notes after them."], "notes_on_the_results": {"caution": ["No singlet minimum was found for CuH(hfac)(CH3). In ωB97X-D3(BJ) every such start rearranged, the best to a form at least 336 kJ/mol lower, in which a new C–H bond has formed. So the values below are for a high-lying triplet, and not for what the pair would really form."], "doubts": ["In ωB97X-D3(BJ) CuH(hfac)(CH3) has a singlet form at least 336 kJ/mol lower, in which a new C–H bond has formed, so it may not last."]}, "run_times": ["search over shapes, conformers and spins, with the learned potential OrbMol-v2, 3 runs (5 to 20 atoms): 9 to 104 s each on 4 vCPUs (AMD EPYC, Intel Xeon).", "ωB97X-D3(BJ) relaxations and vibrations, and single points in four functionals, in PySCF, 2 runs (15 to 20 atoms): 1,725 to 9,050 s each on 16 vCPUs (AMD EPYC).", "ωB97X-D3(BJ) relaxations and vibrations, and single points in four functionals, in PySCF (5 atoms): 15 s on 4 vCPUs (AMD EPYC).", "search for a reaction's path, with the learned potential OrbMol-v2, 4 runs (20 atoms): 818 to 1,329 s each on 16 vCPUs (AMD EPYC).", "ωB97X-D3(BJ) single points along a path, in PySCF (20 atoms): 5,102 s on 16 vCPUs (AMD EPYC).", "a saddle search in PySCF, with no result as it passed its time limit: 60,004 s on 16 vCPUs (AMD EPYC).", "ωB97X-D3(BJ) saddle search and vibrations, and single points in four functionals, in PySCF (20 atoms): 42,753 s on 32 vCPUs (AMD EPYC)."]}